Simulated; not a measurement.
{"film": "amorphous In–Ga–Zn oxide (In:Ga:Zn = 1:3:6)", "defect": "one Cl in place of an O", "method": "Plane-wave PAW DFT in our DFT code, at the one k-point (¼, ¼, ¼) and at the film's own fixed lattice. r²SCAN found the structures, with the middle of a smooth cutoff at 330 eV in the searches and then at 540 eV. HSE06, DD-PBE0 and HISS are single points at those structures, at 510 eV. DD-PBE0 has 1/ε∞ = 0.288 of exact exchange, by the film's calculated ε∞, and HISS is a double range-separated hybrid. An even number of electrons was relaxed without spin, and then tested for a lower magnetic state in r²SCAN, but not in the hybrids. \"HSE06, relaxed\" is no single point, but has each structure converged again in HSE06. At each charge DFT relaxed starting structures about the site. Where a first round of those gave a form of the wanted sort, with an even number of electrons, a learned potential proposed more. The lowest form of that sort was taken, which needn't be the lowest in the cell. Where hops were searched, it then settled, step by step, into any lower minimum that it reaches with its charge kept, either over less than 0.2 eV or, if that minimum is no hop away, by a way no higher than its lowest hop. The film wasn't annealed about it. At +1 it's the ion Cl⁻ at the chosen O's site, or within 2.5 Å of it. At −1, r²SCAN searched for a form that traps two further electrons on metals, of which one lies within 4.2 Å of that site or of the ion. Where there is none, or the level (+1/−1) lies over the conduction edge, it's a shallow donor as far as this search shows, and any such trap is at most metastable. Its starts had the ion at or beside its site, so that form and level are for an ion that has had no time to diffuse away. Parting into a neutral vacancy and a distant ion is often lower, and is estimated apart, where both were calculated. That adds the vacancy's formation energy to that of the added ion that is its cell's lowest in r²SCAN, with no interaction or barrier. Charge 0 wasn't searched, since all three traps of one electron that we tested gave it to the band in a larger cell. A hop moves the defect by over 1.5 Å, or changes which anions are bonded to each other. It keeps its charge all the way, and in r²SCAN has a barrier back of at least 0.15 eV. Ways on which the charge leaves for a band weren't aimed at, and don't count. A move of under 2.5 Å counts only if the ion both loses a metal and gains one. Changing places with an O was hardly searched. A hop may only cross the void that it's in, and leaving that can take several times as much, so the lowest doesn't show how mobile it is. Its hops were aimed at places between the film's atoms. Most leave its own site vacant, though an O may move in. Those by way of a second vacancy, which may be far lower, weren't searched. A hop's barrier is r²SCAN's highest saddle over the start, with no zero-point energy or correction for images. Where it has several, those within 0.1 eV of that one were tested too, and some lower ones, as where its prefactor is large. Its rate adds the waiting time over any of them that lengthens the wait by a quarter or more in some method. An untested one may still be the slowest. A rate is along that one way, and counts no time in any minimum but the start. A hop's end may fall further. A single hop may be undone, so these aren't the activation energies of diffusion. Rates are from harmonic transition-state theory with quantum modes and no thermal expansion, times Skodje and Truhlar's tunnelling factor for a parabolic barrier. A prefactor is one saddle's rate divided by exp(−barrier/kT), so it includes the zero-point energy, which the barrier leaves out. Every method's rate has r²SCAN's prefactor, in which any other mode within 15 cm⁻¹ of zero counts as 15. A hop is a site's lowest of its sort in r²SCAN, even where the defect would sooner ionise. A site has no value where none of that sort was converged, and may have none where its search suggests a lower one, so those that have one needn't be typical. Nor has it one in a method in which the hop is shallow, with a filled level at its start or a counted saddle over the conduction edge or within 0.3 eV of it. Of a site's hops that end with the same sort of bonds among anions, only the lowest counts, and none does where a lower way was left unjoined. Two sites that lead to one form and hop count once. Each quantity is over the sites that have it in all the methods shown, if there are at least four, and a method that lacks over a fifth of its sites isn't shown. Any groups are by the metals about the defect's anion at the start.", "film's_making": "The film is modelled by 8 cubic, periodic and stoichiometric cells of 154 atoms, with no surface and no hydrogen of their own. A learned potential cooled each from a melt, at 10 K/ps from 1,900 to 700 K, at no pressure. r²SCAN relaxed the cells to zero pressure, though a cube keeps a shear stress of about 1 GPa, and aged them: it put a vacancy (neutral, and +2) or a proton at each O, or a hydride beside each metal atom, relaxed, undid that and relaxed again, and kept any form that was over 0.04 eV lower with no O–O or metal–metal bond. A wider search can still find lower ones. A sputtered or ALD film isn't made so, and its structure may differ.", "known_errors": {"hops": "At 14 sites of seven such defects in two compositions, r²SCAN's search was repeated with about twice the starts and paths. Two, of F and Cl in an O's place, found lower starts and hadn't ended. Of the others' 14 lowest barriers, eight stayed within 0.05 eV, and six fell, by 3 to 23%, so a lower hop is often missed. Converged again in cells four times as large, in r²SCAN at the lower cutoff, 13 barriers moved by 0.06 eV (root mean square; 4% of their mean), and one of them by about 20%. Another, which moves 26 atoms, didn't converge there. At the same structures, 94 r²SCAN barriers, none of them O₂'s, differed in VASP by 0.05 eV (root mean square; 4% of their mean), and the oxide ion's by 9%. Against the RPA at the same structures, 131 barriers of F, Cl, N₂ and the oxide ion differed by 8% in r²SCAN, 4% in HSE06, 5% in DD-PBE0 and 14% in HISS (root mean squares, over their mean of 1.3 eV). These defects' prefactors weren't tested, and nor was the harmonic approximation."}, "lab_check": {"hops": "We know of no measured barrier or rate that is surely this defect's, so these values are unchecked."}, "density_g/cm³": 5.44, "sites": "8 in 8 cells, each an O that was chosen at random, apart from its cell's others", "sites_at_which_a_hop_was_found,_by_charge": {"+1": 7}, "the barrier of the lowest hop found at charge +1 (Cl moves to another place), in eV": {"sites": 6, "mean": {"r²SCAN": 1.18, "HSE06": 1.24, "DD-PBE0": 1.25, "HISS": 1.28, "HSE06, relaxed": 1.22}, "standard_deviation": {"r²SCAN": 0.87, "HSE06": 0.9, "DD-PBE0": 0.92, "HISS": 0.98, "HSE06, relaxed": 0.9}, "least": {"r²SCAN": 0.44, "HSE06": 0.51, "DD-PBE0": 0.53, "HISS": 0.46, "HSE06, relaxed": 0.5}, "most": {"r²SCAN": 2.85, "HSE06": 2.98, "DD-PBE0": 3.02, "HISS": 3.16, "HSE06, relaxed": 2.96}, "note": "Those that have it needn't be typical."}, "log10 of the rate per second of the lowest hop found at charge +1 (Cl moves to another place), at 100 °C": {"sites": 6, "mean": {"r²SCAN": -2.7, "HSE06": -3.6, "DD-PBE0": -3.8, "HISS": -4.2, "HSE06, relaxed": -3.4}, "standard_deviation": {"r²SCAN": 11.3, "HSE06": 11.8, "DD-PBE0": 12.0, "HISS": 12.8, "HSE06, relaxed": 11.8}}, "log10 of the rate per second of the lowest hop found at charge +1 (Cl moves to another place), at 250 °C": {"sites": 6, "mean": {"r²SCAN": 1.8, "HSE06": 1.3, "DD-PBE0": 1.1, "HISS": 0.8, "HSE06, relaxed": 1.4}, "standard_deviation": {"r²SCAN": 8.0, "HSE06": 8.3, "DD-PBE0": 8.5, "HISS": 9.1, "HSE06, relaxed": 8.4}}, "log10 of the rate per second of the lowest hop found at charge +1 (Cl moves to another place), at 400 °C": {"sites": 6, "mean": {"r²SCAN": 4.4, "HSE06": 3.9, "DD-PBE0": 3.8, "HISS": 3.6, "HSE06, relaxed": 4.0}, "standard_deviation": {"r²SCAN": 6.1, "HSE06": 6.4, "DD-PBE0": 6.5, "HISS": 7.0, "HSE06, relaxed": 6.5}}}